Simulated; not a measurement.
{"series": "Thermal ALD on Pt(111) with N2H4", "what_changes": "the metal's precursor", "about": "These values are gathered from the members' own records, and the series may have further members that aren't given here. A pair of members is compared in the methods that have both. The methods disagree on it if two put it in opposite orders, each by more than any stated margin, and it's otherwise too close to tell if one is within that margin. Signs are counted likewise. A percentage is null where the mean size is within the margin. Agreement between methods doesn't show that they're right.", "quantities": [{"quantity": "the lowest temperature at which the film grows, limited or not, in K", "methods_and_checks": ["Our own mean-field simulations of thermal ALD on one face of the film, every 25 °C from 50 to 650 °C, with rate constants from plane-wave DFT: rev-vdW-DF2's structures and vibrations, and each functional's single points. The model has only the film's own surface and buries free carbon only where a quantity says so, so it can miss the decomposition that ends a real window. It assumes that by-products never return, so that an uphill cycle can run, that a dose of Si or B limits itself, and that just one layer of a compound film can react in a cycle, and mixes freely. It also assumes that H and a co-reactant's own species don't crowd the precursor's, though in DFT's layers they do. Many windows rest on that, so a note gives rev-vdW-DF2's value with shared crowding where it differs. Each cycle has its own list of steps, whose choice can change a carbon-bearing precursor's growth hundreds of times, and decide whether there is any. A full layer can jam, since a step's products need their whole size in it, which can give a false lack of growth. Growth can be very sensitive to those sizes: making one residue 7% smaller cut one cycle's a hundredfold, and giving fragments that differ only in H their own sizes, in place of one, moved some onsets by over 200 K, in several functionals alike. Growth counts as the film's where it's near its composition, the precursor doesn't go on depositing with its residues, and no one foreign solid stays favoured, with over one atom a nm² of its foreign elements on the face, through all the doses (in unlimited growth, the precursor's) of the last cycle, or of most of the last ones where they swing. One usually is after some dose, so a real film may be impure. Growth doesn't count as self-limited where a longer dose of the precursor, or of a co-reactant with Al or Zn, was found to raise the deposit steeply, to several layers. All four functionals put every checked deposition from a halide, a carbonyl or RuO4 too far uphill, by about half of its enthalpy's mean size, so a lack of growth, or etching, may be false even where they agree. This model missed our pass mark against published processes (70% of each outcome right, and temperatures within 50 K, better than guessing their median and 75% in order). So did an earlier version, whose cases guided its changes. It ran at its own doses, on flat faces, and is fitted to no case, but wasn't built blind to any. Growth counted, self-limited or not, at any temperature that the paper tried, unless one foreign solid stayed favoured. The figures are rev-vdW-DF2's. Its new cases are too few for a pass. Of 6 processes that grew the metal, it grew it in 3, but all of those are just old cases with one more dose. In 6 that grew an oxide or a nitride, it grew no metal, but nothing else either. For 7 precursors, its temperatures of decomposition were a mean 219 K from the published ones (42% of the absolute temperature; +162 K with its sign), or 120 K (23%; +40 K) if their carbon can become graphite, against 85 K for guessing their median. Many of the published ones are only upper bounds, and one is disputed. On the old cases, which are no test of the changes, it grew the metal in 19 of the 24 that did (RPBE in 4, and rev-vdW-DF2 in 2 if every adsorbate crowds every other), and wrongly in 3 of the 11 that didn't. It was off by 78 K (16%; +58 K) in 18 lowest reported temperatures of growth, against 47 K for guessing, and by 267 K (50%; +255 K) in 8 of decomposition, or 126 K (24%; +37 K) with graphite, against 86 K. Temperatures outside 50 to 650 °C count as those ends, and without graphite 9 of the 15 precursors didn't decompose below 650 °C. Most of the processes that grew the metal burn the ligands of Ru, Rh or Ir, and none confirms the model's growth from a chloride, or of a silicide or an aluminide. The model also missed our pass mark on published processes for Co, Cu, Ni, Pt, W and four nitrides, with no silicide or aluminide among them. They were listed beforehand, but the model was then changed after runs on closely related cycles, and a few weren't calculated. In rev-vdW-DF2 it grew the metal in 13 of 15 that did (7 if every adsorbate crowds every other, and 4 in RPBE), though two of those were only a Cu precursor's own decomposition. The count stayed at 13 until more of nitrogen's steps were added, which made it 14, but that came after these results had been seen, so the gain is no test. It grew the metal in just 2 of 12 more that had been set aside as poorer tests. It grew a conducting nitride in 2 of 10 that did, and only from 450 °C. Of 28 that gave an oxide, another nitride or nothing, it wrongly grew the conductor in 11 (4 with that crowding), and nothing in 14. With O₂ or O₃ as the only co-reactant, all 12 processes of Co, Cu, Ni and W really gave oxides, but it gave the metal in 7. It was off by a mean 122 K (23% of the absolute temperature; +89 K with its sign) in 11 lowest reported temperatures of growth, most of all on the nitrides, against 79 K for guessing their median. In 11 temperatures of decomposition, many only bounds and none on Cu or Ni, it was off by 264 K (51%; +264 K), or 135 K (26%; +84 K) with graphite, against 66 K. Those figures count as 650 °C the 2 that didn't grow below that, and the 7 that didn't decompose (1 with graphite)."], "members": [{"member": "Pt(CH2CHCH2)2", "note": "None up to 923 K in optB88-vdW. Perhaps lower in r²SCAN+rVV10. With shared crowding, none. The cycles already deposit from 323 K in rev-vdW-DF2 (solid C), 323 K in optB88-vdW (solid C) and 473 K in RPBE (solid C), and only the favouring of that solid keeps this from counting. How much of it would form wasn't calculated. At 325 °C rev-vdW-DF2 favours solid C after Pt(CH2CHCH2)2, by 1.38 eV an atom. The model keeps such atoms on top, for another dose to remove, so a real film may be less pure, or that solid. As the precursor lands, a ligand already lets go of much of its hold on the metal, so its binding includes that, and its first barriers aren't those of the whole molecule. Whether a search finds such a form is partly chance, and can make similar precursors' binding differ by over 2 eV. The precursor's carbon has no sink in the model's main runs, so any that stays shuts the face, and limits the growth by assumption. A lack of deposition by the precursor alone, or a window's upper end, is therefore no sign that it's stable. In the other limit, if its carbon can also become graphite with no barrier, which may be too easy, the precursor alone first goes on depositing at 50 °C in rev-vdW-DF2. Growth counts as self-limited at 250 to 325 °C in rev-vdW-DF2; 300 to 400 °C in r²SCAN+rVV10; 275 °C in optB88-vdW; 650 °C in RPBE, though it's unlimited at a lower temperature. Only thresholds tell the two apart, so it may still rise in step with the dose.", "rev-vdW-DF2": 598.0, "r²SCAN+rVV10": 323.0, "RPBE": 923.0}, {"member": "Pt(CH3)2(CO)2", "note": "None up to 923 K in rev-vdW-DF2, r²SCAN+rVV10, optB88-vdW and RPBE. The cycles already deposit from 323 K in rev-vdW-DF2 (solid C), 323 K in r²SCAN+rVV10 (solid C), 323 K in optB88-vdW (solid C) and 373 K in RPBE (solid C), and only the favouring of that solid keeps this from counting. How much of it would form wasn't calculated. The precursor's carbon has no sink in the model's main runs, so any that stays shuts the face, and limits the growth by assumption. A lack of deposition by the precursor alone, or a window's upper end, is therefore no sign that it's stable. In the other limit, if its carbon can also become graphite with no barrier, which may be too easy, the precursor alone first goes on depositing at 125 °C in rev-vdW-DF2."}, {"member": "Pt(CH3)2(cod)", "note": "None up to 923 K in RPBE. With shared crowding, 823 K. The cycles already deposit from 623 K in rev-vdW-DF2 (solid C) and 623 K in optB88-vdW (solid C), and only the favouring of that solid keeps this from counting. How much of it would form wasn't calculated. At 400 °C rev-vdW-DF2 favours solid C after Pt(CH3)2(cod), by 1.10 eV an atom. The model keeps such atoms on top, for another dose to remove, so a real film may be less pure, or that solid. As the precursor lands, a ligand already lets go of much of its hold on the metal, so its binding includes that, and its first barriers aren't those of the whole molecule. Whether a search finds such a form is partly chance, and can make similar precursors' binding differ by over 2 eV. The precursor's carbon has no sink in the model's main runs, so any that stays shuts the face, and limits the growth by assumption. A lack of deposition by the precursor alone, or a window's upper end, is therefore no sign that it's stable. In the other limit, if its carbon can also become graphite with no barrier, which may be too easy, the precursor alone first goes on depositing at 450 °C in rev-vdW-DF2.", "rev-vdW-DF2": 648.0, "r²SCAN+rVV10": 573.0, "optB88-vdW": 673.0}, {"member": "Pt(CH3)3Cp", "note": "None up to 923 K in RPBE. With shared crowding, 798 K. The cycles already deposit from 373 K in rev-vdW-DF2 (solid C), 398 K in r²SCAN+rVV10 (solid C) and 398 K in optB88-vdW (solid C), and only the favouring of that solid keeps this from counting. How much of it would form wasn't calculated. At 400 °C rev-vdW-DF2 favours solid C after Pt(CH3)3Cp, by 0.96 eV an atom. The model keeps such atoms on top, for another dose to remove, so a real film may be less pure, or that solid. As the precursor lands, a ligand already lets go of much of its hold on the metal, so its binding includes that, and its first barriers aren't those of the whole molecule. Whether a search finds such a form is partly chance, and can make similar precursors' binding differ by over 2 eV. The precursor's carbon has no sink in the model's main runs, so any that stays shuts the face, and limits the growth by assumption. A lack of deposition by the precursor alone, or a window's upper end, is therefore no sign that it's stable. In the other limit, if its carbon can also become graphite with no barrier, which may be too easy, the precursor alone first goes on depositing at 425 °C in rev-vdW-DF2. At 400 °C in optB88-vdW the cycles don't settle, but swing, and their mean is given. Such swings need the model's uniform layer, and may not be real.", "rev-vdW-DF2": 648.0, "r²SCAN+rVV10": 623.0, "optB88-vdW": 698.0}, {"member": "Pt(MeCp)(CH3)3", "note": "None up to 923 K in RPBE. With shared crowding, 823 K. The cycles already deposit from 623 K in rev-vdW-DF2 (solid C) and 598 K in optB88-vdW (solid C), and only the favouring of that solid keeps this from counting. How much of it would form wasn't calculated. At 400 °C rev-vdW-DF2 favours solid C after Pt(MeCp)(CH3)3, by 0.91 eV an atom. The model keeps such atoms on top, for another dose to remove, so a real film may be less pure, or that solid. The precursor's carbon has no sink in the model's main runs, so any that stays shuts the face, and limits the growth by assumption. A lack of deposition by the precursor alone, or a window's upper end, is therefore no sign that it's stable. In the other limit, if its carbon can also become graphite with no barrier, which may be too easy, the precursor alone first goes on depositing at 425 °C in rev-vdW-DF2.", "rev-vdW-DF2": 648.0, "r²SCAN+rVV10": 573.0, "optB88-vdW": 698.0}, {"member": "Pt(PF3)4", "note": "None up to 923 K in RPBE. Perhaps lower in rev-vdW-DF2, r²SCAN+rVV10 and optB88-vdW. ", "rev-vdW-DF2": 323.0, "r²SCAN+rVV10": 323.0, "optB88-vdW": 323.0}, {"member": "Pt(acac)2", "note": "None up to 923 K in RPBE. With shared crowding, 573 K. The cycles already deposit from 398 K in rev-vdW-DF2 (solid C), 423 K in r²SCAN+rVV10 (solid C) and 398 K in optB88-vdW (solid C), and only the favouring of that solid keeps this from counting. How much of it would form wasn't calculated. At 375 °C rev-vdW-DF2 favours solid C after Pt(acac)2, by 1.08 eV an atom. The model keeps such atoms on top, for another dose to remove, so a real film may be less pure, or that solid. The precursor's carbon has no sink in the model's main runs, so any that stays shuts the face, and limits the growth by assumption. A lack of deposition by the precursor alone, or a window's upper end, is therefore no sign that it's stable. In the other limit, if its carbon can also become graphite with no barrier, which may be too easy, the precursor alone first goes on depositing at 175 °C in rev-vdW-DF2.", "rev-vdW-DF2": 598.0, "r²SCAN+rVV10": 548.0, "optB88-vdW": 573.0}, {"member": "PtF6", "note": "None up to 923 K in RPBE. Perhaps lower in rev-vdW-DF2 and optB88-vdW. With shared crowding, 348 K. The model keeps such atoms on top, for another dose to remove, so a real film may be less pure, or that solid. PtF4 or PtF5 leaves as fast as its vapour pressure in the model allows at 50 to 75 °C in rev-vdW-DF2; 175 to 225 °C in r²SCAN+rVV10; 125 to 150 °C in optB88-vdW. That rate is an upper bound, and the pressure can be several powers of ten off, so any etching, onset or end of growth there is unsure.", "rev-vdW-DF2": 323.0, "r²SCAN+rVV10": 348.0, "optB88-vdW": 323.0}], "agreement": {"margin": 25.0, "all methods but RPBE": {"on_each_member's_sign": {"agree": 7, "disagree": 0}, "on_each_pair's_order": {"agree": 12, "disagree": 0, "too_close_to_tell": 9}}, "all methods": {"on_each_member's_sign": {"agree": 7, "disagree": 0}, "on_each_pair's_order": {"agree": 12, "disagree": 0, "too_close_to_tell": 9}}, "r²SCAN+rVV10 against rev-vdW-DF2": {"on_each_member's_sign": {"agree": 7, "disagree": 0}, "on_each_pair's_order": {"agree": 12, "disagree": 0, "too_close_to_tell": 9}, "mean_difference": -67.9, "mean_absolute_difference_as_percent_of_the_mean_size": 13.9, "mean_absolute_difference_in_changes_between_members_as_percent_of_their_mean_size": 65.7}, "optB88-vdW against rev-vdW-DF2": {"on_each_member's_sign": {"agree": 6, "disagree": 0}, "on_each_pair's_order": {"agree": 11, "disagree": 0, "too_close_to_tell": 4}, "mean_difference": 16.7, "mean_absolute_difference_as_percent_of_the_mean_size": 4.7, "mean_absolute_difference_in_changes_between_members_as_percent_of_their_mean_size": 20.8}}}, {"quantity": "the lowest temperature at which the precursor by itself goes on depositing its metal, or a carbide, nitride, oxide or phosphide of it, in K", "methods_and_checks": ["Our own mean-field simulations of thermal ALD on one face of the film, every 25 °C from 50 to 650 °C, with rate constants from plane-wave DFT: rev-vdW-DF2's structures and vibrations, and each functional's single points. The model has only the film's own surface and buries free carbon only where a quantity says so, so it can miss the decomposition that ends a real window. It assumes that by-products never return, so that an uphill cycle can run, that a dose of Si or B limits itself, and that just one layer of a compound film can react in a cycle, and mixes freely. It also assumes that H and a co-reactant's own species don't crowd the precursor's, though in DFT's layers they do. Many windows rest on that, so a note gives rev-vdW-DF2's value with shared crowding where it differs. Each cycle has its own list of steps, whose choice can change a carbon-bearing precursor's growth hundreds of times, and decide whether there is any. A full layer can jam, since a step's products need their whole size in it, which can give a false lack of growth. Growth can be very sensitive to those sizes: making one residue 7% smaller cut one cycle's a hundredfold, and giving fragments that differ only in H their own sizes, in place of one, moved some onsets by over 200 K, in several functionals alike. Growth counts as the film's where it's near its composition, the precursor doesn't go on depositing with its residues, and no one foreign solid stays favoured, with over one atom a nm² of its foreign elements on the face, through all the doses (in unlimited growth, the precursor's) of the last cycle, or of most of the last ones where they swing. One usually is after some dose, so a real film may be impure. Growth doesn't count as self-limited where a longer dose of the precursor, or of a co-reactant with Al or Zn, was found to raise the deposit steeply, to several layers. All four functionals put every checked deposition from a halide, a carbonyl or RuO4 too far uphill, by about half of its enthalpy's mean size, so a lack of growth, or etching, may be false even where they agree. This model missed our pass mark against published processes (70% of each outcome right, and temperatures within 50 K, better than guessing their median and 75% in order). So did an earlier version, whose cases guided its changes. It ran at its own doses, on flat faces, and is fitted to no case, but wasn't built blind to any. Growth counted, self-limited or not, at any temperature that the paper tried, unless one foreign solid stayed favoured. The figures are rev-vdW-DF2's. Its new cases are too few for a pass. Of 6 processes that grew the metal, it grew it in 3, but all of those are just old cases with one more dose. In 6 that grew an oxide or a nitride, it grew no metal, but nothing else either. For 7 precursors, its temperatures of decomposition were a mean 219 K from the published ones (42% of the absolute temperature; +162 K with its sign), or 120 K (23%; +40 K) if their carbon can become graphite, against 85 K for guessing their median. Many of the published ones are only upper bounds, and one is disputed. On the old cases, which are no test of the changes, it grew the metal in 19 of the 24 that did (RPBE in 4, and rev-vdW-DF2 in 2 if every adsorbate crowds every other), and wrongly in 3 of the 11 that didn't. It was off by 78 K (16%; +58 K) in 18 lowest reported temperatures of growth, against 47 K for guessing, and by 267 K (50%; +255 K) in 8 of decomposition, or 126 K (24%; +37 K) with graphite, against 86 K. Temperatures outside 50 to 650 °C count as those ends, and without graphite 9 of the 15 precursors didn't decompose below 650 °C. Most of the processes that grew the metal burn the ligands of Ru, Rh or Ir, and none confirms the model's growth from a chloride, or of a silicide or an aluminide. The model also missed our pass mark on published processes for Co, Cu, Ni, Pt, W and four nitrides, with no silicide or aluminide among them. They were listed beforehand, but the model was then changed after runs on closely related cycles, and a few weren't calculated. In rev-vdW-DF2 it grew the metal in 13 of 15 that did (7 if every adsorbate crowds every other, and 4 in RPBE), though two of those were only a Cu precursor's own decomposition. The count stayed at 13 until more of nitrogen's steps were added, which made it 14, but that came after these results had been seen, so the gain is no test. It grew the metal in just 2 of 12 more that had been set aside as poorer tests. It grew a conducting nitride in 2 of 10 that did, and only from 450 °C. Of 28 that gave an oxide, another nitride or nothing, it wrongly grew the conductor in 11 (4 with that crowding), and nothing in 14. With O₂ or O₃ as the only co-reactant, all 12 processes of Co, Cu, Ni and W really gave oxides, but it gave the metal in 7. It was off by a mean 122 K (23% of the absolute temperature; +89 K with its sign) in 11 lowest reported temperatures of growth, most of all on the nitrides, against 79 K for guessing their median. In 11 temperatures of decomposition, many only bounds and none on Cu or Ni, it was off by 264 K (51%; +264 K), or 135 K (26%; +84 K) with graphite, against 66 K. Those figures count as 650 °C the 2 that didn't grow below that, and the 7 that didn't decompose (1 with graphite)."], "members": [{"member": "Pt(CH2CHCH2)2", "note": "Perhaps lower in rev-vdW-DF2, r²SCAN+rVV10 and optB88-vdW. As the precursor lands, a ligand already lets go of much of its hold on the metal, so its binding includes that, and its first barriers aren't those of the whole molecule. Whether a search finds such a form is partly chance, and can make similar precursors' binding differ by over 2 eV. The precursor's carbon has no sink in the model's main runs, so any that stays shuts the face, and limits the growth by assumption. A lack of deposition by the precursor alone, or a window's upper end, is therefore no sign that it's stable. In the other limit, if its carbon can also become graphite with no barrier, which may be too easy, the precursor alone first goes on depositing at 50 °C in rev-vdW-DF2.", "rev-vdW-DF2": 323.0, "r²SCAN+rVV10": 323.0, "optB88-vdW": 323.0, "RPBE": 473.0}, {"member": "Pt(CH3)2(CO)2", "note": "With shared crowding, 473 K. The precursor's carbon has no sink in the model's main runs, so any that stays shuts the face, and limits the growth by assumption. A lack of deposition by the precursor alone, or a window's upper end, is therefore no sign that it's stable. In the other limit, if its carbon can also become graphite with no barrier, which may be too easy, the precursor alone first goes on depositing at 125 °C in rev-vdW-DF2.", "rev-vdW-DF2": 398.0, "r²SCAN+rVV10": 398.0, "optB88-vdW": 398.0, "RPBE": 398.0}, {"member": "Pt(CH3)2(cod)", "note": "No temperature can be given in rev-vdW-DF2, r²SCAN+rVV10, optB88-vdW and RPBE. As the precursor lands, a ligand already lets go of much of its hold on the metal, so its binding includes that, and its first barriers aren't those of the whole molecule. Whether a search finds such a form is partly chance, and can make similar precursors' binding differ by over 2 eV. The precursor's carbon has no sink in the model's main runs, so any that stays shuts the face, and limits the growth by assumption. A lack of deposition by the precursor alone, or a window's upper end, is therefore no sign that it's stable. In the other limit, if its carbon can also become graphite with no barrier, which may be too easy, the precursor alone first goes on depositing at 450 °C in rev-vdW-DF2."}, {"member": "Pt(CH3)3Cp", "note": "No temperature can be given in rev-vdW-DF2, r²SCAN+rVV10 and RPBE. As the precursor lands, a ligand already lets go of much of its hold on the metal, so its binding includes that, and its first barriers aren't those of the whole molecule. Whether a search finds such a form is partly chance, and can make similar precursors' binding differ by over 2 eV. The precursor's carbon has no sink in the model's main runs, so any that stays shuts the face, and limits the growth by assumption. A lack of deposition by the precursor alone, or a window's upper end, is therefore no sign that it's stable. In the other limit, if its carbon can also become graphite with no barrier, which may be too easy, the precursor alone first goes on depositing at 425 °C in rev-vdW-DF2.", "optB88-vdW": 923.0}, {"member": "Pt(MeCp)(CH3)3", "note": "No temperature can be given in rev-vdW-DF2, r²SCAN+rVV10 and RPBE. The precursor's carbon has no sink in the model's main runs, so any that stays shuts the face, and limits the growth by assumption. A lack of deposition by the precursor alone, or a window's upper end, is therefore no sign that it's stable. In the other limit, if its carbon can also become graphite with no barrier, which may be too easy, the precursor alone first goes on depositing at 425 °C in rev-vdW-DF2.", "optB88-vdW": 923.0}, {"member": "Pt(PF3)4", "note": "None up to 923 K in RPBE. Perhaps lower in rev-vdW-DF2, r²SCAN+rVV10 and optB88-vdW.", "rev-vdW-DF2": 323.0, "r²SCAN+rVV10": 323.0, "optB88-vdW": 323.0}, {"member": "Pt(acac)2", "note": "No temperature can be given in rev-vdW-DF2 and RPBE. The precursor's carbon has no sink in the model's main runs, so any that stays shuts the face, and limits the growth by assumption. A lack of deposition by the precursor alone, or a window's upper end, is therefore no sign that it's stable. In the other limit, if its carbon can also become graphite with no barrier, which may be too easy, the precursor alone first goes on depositing at 175 °C in rev-vdW-DF2.", "r²SCAN+rVV10": 673.0, "optB88-vdW": 598.0}, {"member": "PtF6", "note": "None up to 923 K in rev-vdW-DF2, r²SCAN+rVV10, optB88-vdW and RPBE. PtF4 leaves as fast as its vapour pressure in the model allows at 50 to 75 °C in rev-vdW-DF2; 175 °C in r²SCAN+rVV10; 125 °C in optB88-vdW. That rate is an upper bound, and the pressure can be several powers of ten off, so any etching, onset or end of growth there is unsure."}], "agreement": {"margin": 25.0, "all methods but RPBE": {"on_each_member's_sign": {"agree": 4, "disagree": 0}, "on_each_pair's_order": {"agree": 5, "disagree": 0, "too_close_to_tell": 1}}, "all methods": {"on_each_member's_sign": {"agree": 4, "disagree": 0}, "on_each_pair's_order": {"agree": 4, "disagree": 1, "too_close_to_tell": 1}}, "r²SCAN+rVV10 against optB88-vdW": {"on_each_member's_sign": {"agree": 4, "disagree": 0}, "on_each_pair's_order": {"agree": 5, "disagree": 0, "too_close_to_tell": 1}, "mean_difference": 18.8, "mean_absolute_difference_as_percent_of_the_mean_size": 4.6, "mean_absolute_difference_in_changes_between_members_as_percent_of_their_mean_size": 25.0}, "rev-vdW-DF2 against optB88-vdW": {"on_each_member's_sign": {"agree": 3, "disagree": 0}, "on_each_pair's_order": {"agree": 2, "disagree": 0, "too_close_to_tell": 1}, "mean_difference": 0.0, "mean_absolute_difference_as_percent_of_the_mean_size": 0.0, "mean_absolute_difference_in_changes_between_members_as_percent_of_their_mean_size": 0.0}, "RPBE against optB88-vdW": {"on_each_member's_sign": {"agree": 2, "disagree": 0}, "on_each_pair's_order": {"agree": 0, "disagree": 1}, "mean_difference": 75.0, "mean_absolute_difference_as_percent_of_the_mean_size": 20.8, "mean_absolute_difference_in_changes_between_members_as_percent_of_their_mean_size": 200.0}}}, {"quantity": "the lowest temperature at which one dose of the precursor by itself leaves a C atom a nm² in broken ligands, in K", "methods_and_checks": ["Our own mean-field simulations of thermal ALD on one face of the film, every 25 °C from 50 to 650 °C, with rate constants from plane-wave DFT: rev-vdW-DF2's structures and vibrations, and each functional's single points. The model has only the film's own surface and buries free carbon only where a quantity says so, so it can miss the decomposition that ends a real window. It assumes that by-products never return, so that an uphill cycle can run, that a dose of Si or B limits itself, and that just one layer of a compound film can react in a cycle, and mixes freely. It also assumes that H and a co-reactant's own species don't crowd the precursor's, though in DFT's layers they do. Many windows rest on that, so a note gives rev-vdW-DF2's value with shared crowding where it differs. Each cycle has its own list of steps, whose choice can change a carbon-bearing precursor's growth hundreds of times, and decide whether there is any. A full layer can jam, since a step's products need their whole size in it, which can give a false lack of growth. Growth can be very sensitive to those sizes: making one residue 7% smaller cut one cycle's a hundredfold, and giving fragments that differ only in H their own sizes, in place of one, moved some onsets by over 200 K, in several functionals alike. Growth counts as the film's where it's near its composition, the precursor doesn't go on depositing with its residues, and no one foreign solid stays favoured, with over one atom a nm² of its foreign elements on the face, through all the doses (in unlimited growth, the precursor's) of the last cycle, or of most of the last ones where they swing. One usually is after some dose, so a real film may be impure. Growth doesn't count as self-limited where a longer dose of the precursor, or of a co-reactant with Al or Zn, was found to raise the deposit steeply, to several layers. All four functionals put every checked deposition from a halide, a carbonyl or RuO4 too far uphill, by about half of its enthalpy's mean size, so a lack of growth, or etching, may be false even where they agree. This model missed our pass mark against published processes (70% of each outcome right, and temperatures within 50 K, better than guessing their median and 75% in order). So did an earlier version, whose cases guided its changes. It ran at its own doses, on flat faces, and is fitted to no case, but wasn't built blind to any. Growth counted, self-limited or not, at any temperature that the paper tried, unless one foreign solid stayed favoured. The figures are rev-vdW-DF2's. Its new cases are too few for a pass. Of 6 processes that grew the metal, it grew it in 3, but all of those are just old cases with one more dose. In 6 that grew an oxide or a nitride, it grew no metal, but nothing else either. For 7 precursors, its temperatures of decomposition were a mean 219 K from the published ones (42% of the absolute temperature; +162 K with its sign), or 120 K (23%; +40 K) if their carbon can become graphite, against 85 K for guessing their median. Many of the published ones are only upper bounds, and one is disputed. On the old cases, which are no test of the changes, it grew the metal in 19 of the 24 that did (RPBE in 4, and rev-vdW-DF2 in 2 if every adsorbate crowds every other), and wrongly in 3 of the 11 that didn't. It was off by 78 K (16%; +58 K) in 18 lowest reported temperatures of growth, against 47 K for guessing, and by 267 K (50%; +255 K) in 8 of decomposition, or 126 K (24%; +37 K) with graphite, against 86 K. Temperatures outside 50 to 650 °C count as those ends, and without graphite 9 of the 15 precursors didn't decompose below 650 °C. Most of the processes that grew the metal burn the ligands of Ru, Rh or Ir, and none confirms the model's growth from a chloride, or of a silicide or an aluminide. The model also missed our pass mark on published processes for Co, Cu, Ni, Pt, W and four nitrides, with no silicide or aluminide among them. They were listed beforehand, but the model was then changed after runs on closely related cycles, and a few weren't calculated. In rev-vdW-DF2 it grew the metal in 13 of 15 that did (7 if every adsorbate crowds every other, and 4 in RPBE), though two of those were only a Cu precursor's own decomposition. The count stayed at 13 until more of nitrogen's steps were added, which made it 14, but that came after these results had been seen, so the gain is no test. It grew the metal in just 2 of 12 more that had been set aside as poorer tests. It grew a conducting nitride in 2 of 10 that did, and only from 450 °C. Of 28 that gave an oxide, another nitride or nothing, it wrongly grew the conductor in 11 (4 with that crowding), and nothing in 14. With O₂ or O₃ as the only co-reactant, all 12 processes of Co, Cu, Ni and W really gave oxides, but it gave the metal in 7. It was off by a mean 122 K (23% of the absolute temperature; +89 K with its sign) in 11 lowest reported temperatures of growth, most of all on the nitrides, against 79 K for guessing their median. In 11 temperatures of decomposition, many only bounds and none on Cu or Ni, it was off by 264 K (51%; +264 K), or 135 K (26%; +84 K) with graphite, against 66 K. Those figures count as 650 °C the 2 that didn't grow below that, and the 7 that didn't decompose (1 with graphite)."], "members": [{"member": "Pt(CH2CHCH2)2", "note": "Perhaps lower in rev-vdW-DF2, r²SCAN+rVV10 and optB88-vdW. As the precursor lands, a ligand already lets go of much of its hold on the metal, so its binding includes that, and its first barriers aren't those of the whole molecule. Whether a search finds such a form is partly chance, and can make similar precursors' binding differ by over 2 eV. The precursor's carbon has no sink in the model's main runs, so any that stays shuts the face, and limits the growth by assumption. A lack of deposition by the precursor alone, or a window's upper end, is therefore no sign that it's stable. In the other limit, if its carbon can also become graphite with no barrier, which may be too easy, the precursor alone first goes on depositing at 50 °C in rev-vdW-DF2.", "rev-vdW-DF2": 323.0, "r²SCAN+rVV10": 323.0, "optB88-vdW": 323.0, "RPBE": 348.0}, {"member": "Pt(CH3)2(CO)2", "note": "Perhaps lower in rev-vdW-DF2, r²SCAN+rVV10, optB88-vdW and RPBE. The precursor's carbon has no sink in the model's main runs, so any that stays shuts the face, and limits the growth by assumption. A lack of deposition by the precursor alone, or a window's upper end, is therefore no sign that it's stable. In the other limit, if its carbon can also become graphite with no barrier, which may be too easy, the precursor alone first goes on depositing at 125 °C in rev-vdW-DF2.", "rev-vdW-DF2": 323.0, "r²SCAN+rVV10": 323.0, "optB88-vdW": 323.0, "RPBE": 323.0}, {"member": "Pt(CH3)2(cod)", "note": "None up to 923 K in RPBE. Perhaps lower in rev-vdW-DF2, r²SCAN+rVV10 and optB88-vdW. As the precursor lands, a ligand already lets go of much of its hold on the metal, so its binding includes that, and its first barriers aren't those of the whole molecule. Whether a search finds such a form is partly chance, and can make similar precursors' binding differ by over 2 eV. The precursor's carbon has no sink in the model's main runs, so any that stays shuts the face, and limits the growth by assumption. A lack of deposition by the precursor alone, or a window's upper end, is therefore no sign that it's stable. In the other limit, if its carbon can also become graphite with no barrier, which may be too easy, the precursor alone first goes on depositing at 450 °C in rev-vdW-DF2.", "rev-vdW-DF2": 323.0, "r²SCAN+rVV10": 323.0, "optB88-vdW": 323.0}, {"member": "Pt(CH3)3Cp", "note": "None up to 923 K in RPBE. Perhaps lower in rev-vdW-DF2, r²SCAN+rVV10 and optB88-vdW. As the precursor lands, a ligand already lets go of much of its hold on the metal, so its binding includes that, and its first barriers aren't those of the whole molecule. Whether a search finds such a form is partly chance, and can make similar precursors' binding differ by over 2 eV. The precursor's carbon has no sink in the model's main runs, so any that stays shuts the face, and limits the growth by assumption. A lack of deposition by the precursor alone, or a window's upper end, is therefore no sign that it's stable. In the other limit, if its carbon can also become graphite with no barrier, which may be too easy, the precursor alone first goes on depositing at 425 °C in rev-vdW-DF2.", "rev-vdW-DF2": 323.0, "r²SCAN+rVV10": 323.0, "optB88-vdW": 323.0}, {"member": "Pt(MeCp)(CH3)3", "note": "None up to 923 K in RPBE. Perhaps lower in rev-vdW-DF2, r²SCAN+rVV10 and optB88-vdW. The precursor's carbon has no sink in the model's main runs, so any that stays shuts the face, and limits the growth by assumption. A lack of deposition by the precursor alone, or a window's upper end, is therefore no sign that it's stable. In the other limit, if its carbon can also become graphite with no barrier, which may be too easy, the precursor alone first goes on depositing at 425 °C in rev-vdW-DF2.", "rev-vdW-DF2": 323.0, "r²SCAN+rVV10": 323.0, "optB88-vdW": 323.0}, {"member": "Pt(acac)2", "note": "None up to 923 K in RPBE. Perhaps lower in rev-vdW-DF2, r²SCAN+rVV10 and optB88-vdW. The precursor's carbon has no sink in the model's main runs, so any that stays shuts the face, and limits the growth by assumption. A lack of deposition by the precursor alone, or a window's upper end, is therefore no sign that it's stable. In the other limit, if its carbon can also become graphite with no barrier, which may be too easy, the precursor alone first goes on depositing at 175 °C in rev-vdW-DF2.", "rev-vdW-DF2": 323.0, "r²SCAN+rVV10": 323.0, "optB88-vdW": 323.0}], "agreement": {"margin": 25.0, "all methods but RPBE": {"on_each_member's_sign": {"agree": 6, "disagree": 0}, "on_each_pair's_order": {"agree": 0, "disagree": 0, "too_close_to_tell": 15}}, "all methods": {"on_each_member's_sign": {"agree": 6, "disagree": 0}, "on_each_pair's_order": {"agree": 0, "disagree": 0, "too_close_to_tell": 15}}, "r²SCAN+rVV10 against rev-vdW-DF2": {"on_each_member's_sign": {"agree": 6, "disagree": 0}, "on_each_pair's_order": {"agree": 0, "disagree": 0, "too_close_to_tell": 15}, "mean_difference": 0.0, "mean_absolute_difference_as_percent_of_the_mean_size": 0.0, "mean_absolute_difference_in_changes_between_members_as_percent_of_their_mean_size": null}, "optB88-vdW against rev-vdW-DF2": {"on_each_member's_sign": {"agree": 6, "disagree": 0}, "on_each_pair's_order": {"agree": 0, "disagree": 0, "too_close_to_tell": 15}, "mean_difference": 0.0, "mean_absolute_difference_as_percent_of_the_mean_size": 0.0, "mean_absolute_difference_in_changes_between_members_as_percent_of_their_mean_size": null}, "RPBE against rev-vdW-DF2": {"on_each_member's_sign": {"agree": 2, "disagree": 0}, "on_each_pair's_order": {"agree": 0, "disagree": 0, "too_close_to_tell": 1}, "mean_difference": 12.5, "mean_absolute_difference_as_percent_of_the_mean_size": 3.9, "mean_absolute_difference_in_changes_between_members_as_percent_of_their_mean_size": null}}}, {"quantity": "the lowest temperature at which the precursor by itself goes on depositing if its carbon can also become graphite with no barrier, in K", "methods_and_checks": ["Our own mean-field simulations of thermal ALD on one face of the film, every 25 °C from 50 to 650 °C, with rate constants from plane-wave DFT: rev-vdW-DF2's structures and vibrations, and each functional's single points. The model has only the film's own surface and buries free carbon only where a quantity says so, so it can miss the decomposition that ends a real window. It assumes that by-products never return, so that an uphill cycle can run, that a dose of Si or B limits itself, and that just one layer of a compound film can react in a cycle, and mixes freely. It also assumes that H and a co-reactant's own species don't crowd the precursor's, though in DFT's layers they do. Many windows rest on that, so a note gives rev-vdW-DF2's value with shared crowding where it differs. Each cycle has its own list of steps, whose choice can change a carbon-bearing precursor's growth hundreds of times, and decide whether there is any. A full layer can jam, since a step's products need their whole size in it, which can give a false lack of growth. Growth can be very sensitive to those sizes: making one residue 7% smaller cut one cycle's a hundredfold, and giving fragments that differ only in H their own sizes, in place of one, moved some onsets by over 200 K, in several functionals alike. Growth counts as the film's where it's near its composition, the precursor doesn't go on depositing with its residues, and no one foreign solid stays favoured, with over one atom a nm² of its foreign elements on the face, through all the doses (in unlimited growth, the precursor's) of the last cycle, or of most of the last ones where they swing. One usually is after some dose, so a real film may be impure. Growth doesn't count as self-limited where a longer dose of the precursor, or of a co-reactant with Al or Zn, was found to raise the deposit steeply, to several layers. All four functionals put every checked deposition from a halide, a carbonyl or RuO4 too far uphill, by about half of its enthalpy's mean size, so a lack of growth, or etching, may be false even where they agree. This model missed our pass mark against published processes (70% of each outcome right, and temperatures within 50 K, better than guessing their median and 75% in order). So did an earlier version, whose cases guided its changes. It ran at its own doses, on flat faces, and is fitted to no case, but wasn't built blind to any. Growth counted, self-limited or not, at any temperature that the paper tried, unless one foreign solid stayed favoured. The figures are rev-vdW-DF2's. Its new cases are too few for a pass. Of 6 processes that grew the metal, it grew it in 3, but all of those are just old cases with one more dose. In 6 that grew an oxide or a nitride, it grew no metal, but nothing else either. For 7 precursors, its temperatures of decomposition were a mean 219 K from the published ones (42% of the absolute temperature; +162 K with its sign), or 120 K (23%; +40 K) if their carbon can become graphite, against 85 K for guessing their median. Many of the published ones are only upper bounds, and one is disputed. On the old cases, which are no test of the changes, it grew the metal in 19 of the 24 that did (RPBE in 4, and rev-vdW-DF2 in 2 if every adsorbate crowds every other), and wrongly in 3 of the 11 that didn't. It was off by 78 K (16%; +58 K) in 18 lowest reported temperatures of growth, against 47 K for guessing, and by 267 K (50%; +255 K) in 8 of decomposition, or 126 K (24%; +37 K) with graphite, against 86 K. Temperatures outside 50 to 650 °C count as those ends, and without graphite 9 of the 15 precursors didn't decompose below 650 °C. Most of the processes that grew the metal burn the ligands of Ru, Rh or Ir, and none confirms the model's growth from a chloride, or of a silicide or an aluminide. The model also missed our pass mark on published processes for Co, Cu, Ni, Pt, W and four nitrides, with no silicide or aluminide among them. They were listed beforehand, but the model was then changed after runs on closely related cycles, and a few weren't calculated. In rev-vdW-DF2 it grew the metal in 13 of 15 that did (7 if every adsorbate crowds every other, and 4 in RPBE), though two of those were only a Cu precursor's own decomposition. The count stayed at 13 until more of nitrogen's steps were added, which made it 14, but that came after these results had been seen, so the gain is no test. It grew the metal in just 2 of 12 more that had been set aside as poorer tests. It grew a conducting nitride in 2 of 10 that did, and only from 450 °C. Of 28 that gave an oxide, another nitride or nothing, it wrongly grew the conductor in 11 (4 with that crowding), and nothing in 14. With O₂ or O₃ as the only co-reactant, all 12 processes of Co, Cu, Ni and W really gave oxides, but it gave the metal in 7. It was off by a mean 122 K (23% of the absolute temperature; +89 K with its sign) in 11 lowest reported temperatures of growth, most of all on the nitrides, against 79 K for guessing their median. In 11 temperatures of decomposition, many only bounds and none on Cu or Ni, it was off by 264 K (51%; +264 K), or 135 K (26%; +84 K) with graphite, against 66 K. Those figures count as 650 °C the 2 that didn't grow below that, and the 7 that didn't decompose (1 with graphite)."], "members": [{"member": "Pt(CH2CHCH2)2", "note": "Perhaps lower in rev-vdW-DF2, r²SCAN+rVV10 and optB88-vdW. As the precursor lands, a ligand already lets go of much of its hold on the metal, so its binding includes that, and its first barriers aren't those of the whole molecule. Whether a search finds such a form is partly chance, and can make similar precursors' binding differ by over 2 eV. The precursor's carbon has no sink in the model's main runs, so any that stays shuts the face, and limits the growth by assumption. A lack of deposition by the precursor alone, or a window's upper end, is therefore no sign that it's stable. In the other limit, if its carbon can also become graphite with no barrier, which may be too easy, the precursor alone first goes on depositing at 50 °C in rev-vdW-DF2.", "rev-vdW-DF2": 323.0, "r²SCAN+rVV10": 323.0, "optB88-vdW": 323.0, "RPBE": 473.0}, {"member": "Pt(CH3)2(CO)2", "note": "With shared crowding, 473 K. The precursor's carbon has no sink in the model's main runs, so any that stays shuts the face, and limits the growth by assumption. A lack of deposition by the precursor alone, or a window's upper end, is therefore no sign that it's stable. In the other limit, if its carbon can also become graphite with no barrier, which may be too easy, the precursor alone first goes on depositing at 125 °C in rev-vdW-DF2.", "rev-vdW-DF2": 398.0, "r²SCAN+rVV10": 398.0, "optB88-vdW": 398.0, "RPBE": 398.0}, {"member": "Pt(CH3)2(cod)", "note": "No temperature can be given in RPBE. With shared crowding, 673 K. As the precursor lands, a ligand already lets go of much of its hold on the metal, so its binding includes that, and its first barriers aren't those of the whole molecule. Whether a search finds such a form is partly chance, and can make similar precursors' binding differ by over 2 eV. The precursor's carbon has no sink in the model's main runs, so any that stays shuts the face, and limits the growth by assumption. A lack of deposition by the precursor alone, or a window's upper end, is therefore no sign that it's stable. In the other limit, if its carbon can also become graphite with no barrier, which may be too easy, the precursor alone first goes on depositing at 450 °C in rev-vdW-DF2.", "rev-vdW-DF2": 723.0, "r²SCAN+rVV10": 773.0, "optB88-vdW": 673.0}, {"member": "Pt(CH3)3Cp", "note": "No temperature can be given in RPBE. With shared crowding, 723 K. As the precursor lands, a ligand already lets go of much of its hold on the metal, so its binding includes that, and its first barriers aren't those of the whole molecule. Whether a search finds such a form is partly chance, and can make similar precursors' binding differ by over 2 eV. The precursor's carbon has no sink in the model's main runs, so any that stays shuts the face, and limits the growth by assumption. A lack of deposition by the precursor alone, or a window's upper end, is therefore no sign that it's stable. In the other limit, if its carbon can also become graphite with no barrier, which may be too easy, the precursor alone first goes on depositing at 425 °C in rev-vdW-DF2.", "rev-vdW-DF2": 698.0, "r²SCAN+rVV10": 773.0, "optB88-vdW": 698.0}, {"member": "Pt(MeCp)(CH3)3", "note": "No temperature can be given in RPBE. With shared crowding, 673 K. The precursor's carbon has no sink in the model's main runs, so any that stays shuts the face, and limits the growth by assumption. A lack of deposition by the precursor alone, or a window's upper end, is therefore no sign that it's stable. In the other limit, if its carbon can also become graphite with no barrier, which may be too easy, the precursor alone first goes on depositing at 425 °C in rev-vdW-DF2.", "rev-vdW-DF2": 698.0, "r²SCAN+rVV10": 748.0, "optB88-vdW": 498.0}, {"member": "Pt(acac)2", "note": "No temperature can be given in RPBE. With shared crowding, 473 K. The precursor's carbon has no sink in the model's main runs, so any that stays shuts the face, and limits the growth by assumption. A lack of deposition by the precursor alone, or a window's upper end, is therefore no sign that it's stable. In the other limit, if its carbon can also become graphite with no barrier, which may be too easy, the precursor alone first goes on depositing at 175 °C in rev-vdW-DF2.", "rev-vdW-DF2": 448.0, "r²SCAN+rVV10": 423.0, "optB88-vdW": 473.0}], "agreement": {"margin": 25.0, "all methods but RPBE": {"on_each_member's_sign": {"agree": 6, "disagree": 0}, "on_each_pair's_order": {"agree": 10, "disagree": 0, "too_close_to_tell": 5}}, "all methods": {"on_each_member's_sign": {"agree": 6, "disagree": 0}, "on_each_pair's_order": {"agree": 9, "disagree": 1, "too_close_to_tell": 5}}, "r²SCAN+rVV10 against rev-vdW-DF2": {"on_each_member's_sign": {"agree": 6, "disagree": 0}, "on_each_pair's_order": {"agree": 11, "disagree": 0, "too_close_to_tell": 4}, "mean_difference": 25.0, "mean_absolute_difference_as_percent_of_the_mean_size": 6.1, "mean_absolute_difference_in_changes_between_members_as_percent_of_their_mean_size": 22.2}, "optB88-vdW against rev-vdW-DF2": {"on_each_member's_sign": {"agree": 6, "disagree": 0}, "on_each_pair's_order": {"agree": 11, "disagree": 0, "too_close_to_tell": 4}, "mean_difference": -37.5, "mean_absolute_difference_as_percent_of_the_mean_size": 8.4, "mean_absolute_difference_in_changes_between_members_as_percent_of_their_mean_size": 40.5}, "RPBE against rev-vdW-DF2": {"on_each_member's_sign": {"agree": 2, "disagree": 0}, "on_each_pair's_order": {"agree": 0, "disagree": 1}, "mean_difference": 75.0, "mean_absolute_difference_as_percent_of_the_mean_size": 20.8, "mean_absolute_difference_in_changes_between_members_as_percent_of_their_mean_size": 200.0}}}, {"quantity": "the width of the film's window of self-limited growth up to 400 °C, in K (25 for each temperature in it)", "methods_and_checks": ["Our own mean-field simulations of thermal ALD on one face of the film, every 25 °C from 50 to 650 °C, with rate constants from plane-wave DFT: rev-vdW-DF2's structures and vibrations, and each functional's single points. The model has only the film's own surface and buries free carbon only where a quantity says so, so it can miss the decomposition that ends a real window. It assumes that by-products never return, so that an uphill cycle can run, that a dose of Si or B limits itself, and that just one layer of a compound film can react in a cycle, and mixes freely. It also assumes that H and a co-reactant's own species don't crowd the precursor's, though in DFT's layers they do. Many windows rest on that, so a note gives rev-vdW-DF2's value with shared crowding where it differs. Each cycle has its own list of steps, whose choice can change a carbon-bearing precursor's growth hundreds of times, and decide whether there is any. A full layer can jam, since a step's products need their whole size in it, which can give a false lack of growth. Growth can be very sensitive to those sizes: making one residue 7% smaller cut one cycle's a hundredfold, and giving fragments that differ only in H their own sizes, in place of one, moved some onsets by over 200 K, in several functionals alike. Growth counts as the film's where it's near its composition, the precursor doesn't go on depositing with its residues, and no one foreign solid stays favoured, with over one atom a nm² of its foreign elements on the face, through all the doses (in unlimited growth, the precursor's) of the last cycle, or of most of the last ones where they swing. One usually is after some dose, so a real film may be impure. Growth doesn't count as self-limited where a longer dose of the precursor, or of a co-reactant with Al or Zn, was found to raise the deposit steeply, to several layers. All four functionals put every checked deposition from a halide, a carbonyl or RuO4 too far uphill, by about half of its enthalpy's mean size, so a lack of growth, or etching, may be false even where they agree. This model missed our pass mark against published processes (70% of each outcome right, and temperatures within 50 K, better than guessing their median and 75% in order). So did an earlier version, whose cases guided its changes. It ran at its own doses, on flat faces, and is fitted to no case, but wasn't built blind to any. Growth counted, self-limited or not, at any temperature that the paper tried, unless one foreign solid stayed favoured. The figures are rev-vdW-DF2's. Its new cases are too few for a pass. Of 6 processes that grew the metal, it grew it in 3, but all of those are just old cases with one more dose. In 6 that grew an oxide or a nitride, it grew no metal, but nothing else either. For 7 precursors, its temperatures of decomposition were a mean 219 K from the published ones (42% of the absolute temperature; +162 K with its sign), or 120 K (23%; +40 K) if their carbon can become graphite, against 85 K for guessing their median. Many of the published ones are only upper bounds, and one is disputed. On the old cases, which are no test of the changes, it grew the metal in 19 of the 24 that did (RPBE in 4, and rev-vdW-DF2 in 2 if every adsorbate crowds every other), and wrongly in 3 of the 11 that didn't. It was off by 78 K (16%; +58 K) in 18 lowest reported temperatures of growth, against 47 K for guessing, and by 267 K (50%; +255 K) in 8 of decomposition, or 126 K (24%; +37 K) with graphite, against 86 K. Temperatures outside 50 to 650 °C count as those ends, and without graphite 9 of the 15 precursors didn't decompose below 650 °C. Most of the processes that grew the metal burn the ligands of Ru, Rh or Ir, and none confirms the model's growth from a chloride, or of a silicide or an aluminide. The model also missed our pass mark on published processes for Co, Cu, Ni, Pt, W and four nitrides, with no silicide or aluminide among them. They were listed beforehand, but the model was then changed after runs on closely related cycles, and a few weren't calculated. In rev-vdW-DF2 it grew the metal in 13 of 15 that did (7 if every adsorbate crowds every other, and 4 in RPBE), though two of those were only a Cu precursor's own decomposition. The count stayed at 13 until more of nitrogen's steps were added, which made it 14, but that came after these results had been seen, so the gain is no test. It grew the metal in just 2 of 12 more that had been set aside as poorer tests. It grew a conducting nitride in 2 of 10 that did, and only from 450 °C. Of 28 that gave an oxide, another nitride or nothing, it wrongly grew the conductor in 11 (4 with that crowding), and nothing in 14. With O₂ or O₃ as the only co-reactant, all 12 processes of Co, Cu, Ni and W really gave oxides, but it gave the metal in 7. It was off by a mean 122 K (23% of the absolute temperature; +89 K with its sign) in 11 lowest reported temperatures of growth, most of all on the nitrides, against 79 K for guessing their median. In 11 temperatures of decomposition, many only bounds and none on Cu or Ni, it was off by 264 K (51%; +264 K), or 135 K (26%; +84 K) with graphite, against 66 K. Those figures count as 650 °C the 2 that didn't grow below that, and the 7 that didn't decompose (1 with graphite)."], "members": [{"member": "Pt(CH2CHCH2)2", "note": "With shared crowding, 0 K. The precursor's own deposition leaves 0 K of rev-vdW-DF2's window if its carbon can also become graphite with no barrier. At 325 °C rev-vdW-DF2 favours solid C after Pt(CH2CHCH2)2, by 1.38 eV an atom. The model keeps such atoms on top, for another dose to remove, so a real film may be less pure, or that solid. As the precursor lands, a ligand already lets go of much of its hold on the metal, so its binding includes that, and its first barriers aren't those of the whole molecule. Whether a search finds such a form is partly chance, and can make similar precursors' binding differ by over 2 eV. The precursor's carbon has no sink in the model's main runs, so any that stays shuts the face, and limits the growth by assumption. A lack of deposition by the precursor alone, or a window's upper end, is therefore no sign that it's stable. In the other limit, if its carbon can also become graphite with no barrier, which may be too easy, the precursor alone first goes on depositing at 50 °C in rev-vdW-DF2. Growth counts as self-limited at 250 to 325 °C in rev-vdW-DF2; 300 to 400 °C in r²SCAN+rVV10; 275 °C in optB88-vdW; 650 °C in RPBE, though it's unlimited at a lower temperature. Only thresholds tell the two apart, so it may still rise in step with the dose.", "rev-vdW-DF2": 25.0, "r²SCAN+rVV10": 125.0, "optB88-vdW": 0.0, "RPBE": 0.0}, {"member": "Pt(CH3)2(CO)2", "note": "The precursor's carbon has no sink in the model's main runs, so any that stays shuts the face, and limits the growth by assumption. A lack of deposition by the precursor alone, or a window's upper end, is therefore no sign that it's stable. In the other limit, if its carbon can also become graphite with no barrier, which may be too easy, the precursor alone first goes on depositing at 125 °C in rev-vdW-DF2.", "rev-vdW-DF2": 0.0, "r²SCAN+rVV10": 0.0, "optB88-vdW": 0.0, "RPBE": 0.0}, {"member": "Pt(CH3)2(cod)", "note": "With shared crowding, 0 K. At 400 °C rev-vdW-DF2 favours solid C after Pt(CH3)2(cod), by 1.10 eV an atom. The model keeps such atoms on top, for another dose to remove, so a real film may be less pure, or that solid. As the precursor lands, a ligand already lets go of much of its hold on the metal, so its binding includes that, and its first barriers aren't those of the whole molecule. Whether a search finds such a form is partly chance, and can make similar precursors' binding differ by over 2 eV. The precursor's carbon has no sink in the model's main runs, so any that stays shuts the face, and limits the growth by assumption. A lack of deposition by the precursor alone, or a window's upper end, is therefore no sign that it's stable. In the other limit, if its carbon can also become graphite with no barrier, which may be too easy, the precursor alone first goes on depositing at 450 °C in rev-vdW-DF2.", "rev-vdW-DF2": 50.0, "r²SCAN+rVV10": 125.0, "optB88-vdW": 25.0, "RPBE": 0.0}, {"member": "Pt(CH3)3Cp", "note": "With shared crowding, 0 K. At 400 °C rev-vdW-DF2 favours solid C after Pt(CH3)3Cp, by 0.96 eV an atom. The model keeps such atoms on top, for another dose to remove, so a real film may be less pure, or that solid. As the precursor lands, a ligand already lets go of much of its hold on the metal, so its binding includes that, and its first barriers aren't those of the whole molecule. Whether a search finds such a form is partly chance, and can make similar precursors' binding differ by over 2 eV. The precursor's carbon has no sink in the model's main runs, so any that stays shuts the face, and limits the growth by assumption. A lack of deposition by the precursor alone, or a window's upper end, is therefore no sign that it's stable. In the other limit, if its carbon can also become graphite with no barrier, which may be too easy, the precursor alone first goes on depositing at 425 °C in rev-vdW-DF2. At 400 °C in optB88-vdW the cycles don't settle, but swing, and their mean is given. Such swings need the model's uniform layer, and may not be real.", "rev-vdW-DF2": 50.0, "r²SCAN+rVV10": 75.0, "optB88-vdW": 0.0, "RPBE": 0.0}, {"member": "Pt(MeCp)(CH3)3", "note": "With shared crowding, 0 K. At 400 °C rev-vdW-DF2 favours solid C after Pt(MeCp)(CH3)3, by 0.91 eV an atom. The model keeps such atoms on top, for another dose to remove, so a real film may be less pure, or that solid. The precursor's carbon has no sink in the model's main runs, so any that stays shuts the face, and limits the growth by assumption. A lack of deposition by the precursor alone, or a window's upper end, is therefore no sign that it's stable. In the other limit, if its carbon can also become graphite with no barrier, which may be too easy, the precursor alone first goes on depositing at 425 °C in rev-vdW-DF2.", "rev-vdW-DF2": 50.0, "r²SCAN+rVV10": 50.0, "optB88-vdW": 0.0, "RPBE": 0.0}, {"member": "Pt(PF3)4", "rev-vdW-DF2": 0.0, "r²SCAN+rVV10": 0.0, "optB88-vdW": 0.0, "RPBE": 0.0}, {"member": "Pt(acac)2", "note": "The precursor's own deposition leaves 0 K of rev-vdW-DF2's window if its carbon can also become graphite with no barrier. At 375 °C rev-vdW-DF2 favours solid C after Pt(acac)2, by 1.08 eV an atom. The model keeps such atoms on top, for another dose to remove, so a real film may be less pure, or that solid. The precursor's carbon has no sink in the model's main runs, so any that stays shuts the face, and limits the growth by assumption. A lack of deposition by the precursor alone, or a window's upper end, is therefore no sign that it's stable. In the other limit, if its carbon can also become graphite with no barrier, which may be too easy, the precursor alone first goes on depositing at 175 °C in rev-vdW-DF2.", "r²SCAN+rVV10": 150.0, "RPBE": 0.0}, {"member": "PtF6", "note": "With shared crowding, 50 K. The model keeps such atoms on top, for another dose to remove, so a real film may be less pure, or that solid. PtF4 or PtF5 leaves as fast as its vapour pressure in the model allows at 50 to 75 °C in rev-vdW-DF2; 175 to 225 °C in r²SCAN+rVV10; 125 to 150 °C in optB88-vdW. That rate is an upper bound, and the pressure can be several powers of ten off, so any etching, onset or end of growth there is unsure.", "r²SCAN+rVV10": 175.0, "optB88-vdW": 150.0, "RPBE": 0.0}]}]}